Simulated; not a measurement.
{"formula": "Ca2La3Sn4", "space_group": "P2_1/c", "property": "Bader charges", "method": {"name": "r²SCAN, with Bader's analysis of the density", "program": "our DFT code", "known_error": "In our tests on over 100 crystals, our DFT code's and VASP's mean charges of an element differed by 0.01 e in the median, and by about 0.3 e at most, in perchlorates, where our DFT code's match a calculation with all the electrons."}, "notes": ["Sites are numbered by element in the order of the structure's list, and are given only where an element's atoms differ by 0.05 e or more.", "A Bader charge is not an oxidation state: in a salt it's usually smaller, and in an alloy it also counts how the atoms share the space.", "Our own script averages the atoms' charges, and gives any maximum of the density on a bond between two like atoms of a non-metal or metalloid to those atoms.", "Electrons between the atoms, as in an electride, count as an atom's unless the density has a maximum there.", "The values leave out spin–orbit coupling.", "The remaining notes are on the crystal's structure and ground state.", "r²SCAN can give a metal moments that are too large, or that the real one lacks, and can choose the wrong order."], "caution": "The crystal's structure or ground state is in some doubt; see the notes after the results.", "structure": {"cell": {"a": 8.625, "b": 8.768, "c": 8.284, "beta": 105.74}, "sites": [["Ca", "4e", 0.3029, 0.1915, 0.4185], ["La", "2a", 0, 0, 0], ["La", "4e", 0.2586, 0.6707, 0.2467], ["Sn", "4e", 0.0076, 0.1263, 0.6247], ["Sn", "4e", 0.4124, 0.529, 0.6337]], "relaxed_in": "r²SCAN", "starting_structure": "a guess, made by putting other elements into a known structure and scaling its cell"}, "values": {"mean_charges_e": {"Ca": 1.39, "La": 1.32, "Sn": -1.68}, "charges_of_unlike_sites_e": {"Sn1": -1.65, "Sn2": -1.71}, "mean_basin_volumes_Å3": {"Ca": 17.9, "La": 26.4, "Sn": 46.6}}, "ground_state": {"method": "r²SCAN", "program": "our DFT code", "energy_above_hull_meV_per_atom": 94, "magnetic_order": "ferromagnetic", "kind_of_order_is_decided_in_this_method": false}, "notes_on_the_results": {"notes": ["The remaining notes are on the crystal's structure and ground state.", "The magnetic order is undecided, since a rougher run with opposed spins, which are slight within the atomic spheres, ended near or below parallel spins and wasn't followed up."]}, "run_times": {"this_property": ["Our DFT code, r²SCAN single point with Bader charges (18 atoms, 144 k-points, spin-polarised): 2.0 min on 16 vCPUs (AMD EPYC)."]}}